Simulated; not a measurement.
{"material": "Ia-3 Y₂O₃(110) on R-3c LaAlO₃(11-20)", "family": "junctions of semiconductors and insulators", "design": {"substrate": "LaAlO3", "film": "Y2O3", "fit": 1}, "method": "One abrupt interface between two stoichiometric slabs in vacuum, at 0 K, with the film strained to the substrate. Indices are on the axes of each space group's standard setting. Each crystal was relaxed beforehand in r²SCAN+rVV10 in VASP. The learned potential PET-MAD ranked its faces and endings, and with D3 chose the arrangement, and but for magnetic metals and some other magnets set the film's thinning and inner displacements and each slab's far face, which DFT holds as they are. r²SCAN+rVV10 in our DFT code (PAW, 480 eV, dipole correction) relaxed up to 6 Å on each side of the interface, and the same atoms of each slab alone, for up to three pairs of endings. The values are those of the pair with the highest work of separation less the cost of its two cuts, which is the potential's less what the bare slabs gain in DFT. Band edges are those of the unstrained bulk crystals in HSE06, plus any spin–orbit shift from r²SCAN in VASP, lined up by the atoms' potentials in each slab's middle, and followed to the interface along any field there.", "check_against_measurements": {"summary": "The valence offsets were compared with published measurements on 103 pairs, whatever face was measured, and the conduction offsets on 40, many of them derived from measured gaps. They were 0.91 and 0.93 eV off (root mean square). Half of the valence offsets were within 0.38 eV, but 19 missed by over 1 eV, and the worst by 3.9 eV. Sorted afterwards, those with a face that is said to be made neutral by a partly filled plane, or with a warning of a field, did no better than predicting no change, and those with a gap of over 6 eV were about 1.2 eV off. The work and the dipole are unchecked. About a fifth of the library was added after this comparison: most of its magnets, ordered alloys and semimetals, every crystal of over 24 atoms, and those with Pr, Nd or a noble gas.", "properties": {"valence offset": {"bar": "missed, with a mean error in a change of 0.92 eV, against a bar of 0.35 and 1.76 for predicting no change", "least_change_taken_as_resolved": "0.95 eV"}, "conduction offset": {"bar": "missed, with a mean error in a change of 0.70 eV, against a bar of 0.35 and 1.42 for predicting no change", "least_change_taken_as_resolved": "0.95 eV"}}}, "warnings": ["Only those faces of Y₂O₃ that have small cells were tried, so it may have one of lower energy.", "Nothing tests how far the two crystals would react in time, or whether this interface could be grown. Other faces, endings or oxygen contents can give very different values."], "caution": "Some of these results are doubtful; see the notes after them.", "substrate": {"formula": "LaAlO3", "space_group": "R-3c", "lattice_lengths_A": [5.35, 5.35, 13.066], "face": "(11-20)", "cells_in_the_ending": 1, "outer_planes_before_relaxing": "O₂, La₂Al₂O at 1.4 Å, O at 1.6 Å, O₄ at 2.8 Å (the cut goes through a plane of O₄, and leaves it partly filled, with O₂)", "on_the_relaxed_bare_face": "each element's outermost atom lies at a depth of 0.0 Å for O, 0.9 Å for La and 1.1 Å for Al", "hse06_gap_eV": 5.24, "r2scan_rvv10_gap_without_spin_orbit_coupling_eV": 4.34, "spin_orbit_coupling_included": true, "bare_ionisation_energy_eV": 7.44, "bare_electron_affinity_eV": 2.19}, "film": {"formula": "Y2O3", "space_group": "Ia-3", "lattice_lengths_A": [10.585, 10.585, 10.585], "face": "(110)", "cells_in_the_ending": 1, "outer_planes_before_relaxing": "Y₃O₃, YO₃ at 0.4 Å, YO₃ at 1.9 Å, Y₃O₂ at 2.2 Å", "on_the_relaxed_bare_face": "each element's outermost atom lies at a depth of 0.0 Å for O and 0.1 Å for Y", "note": "The lattice lengths are the unstrained crystal's, and the bare levels the strained film's.", "hse06_gap_eV": 5.68, "r2scan_rvv10_gap_without_spin_orbit_coupling_eV": 4.61, "spin_orbit_coupling_included": true, "bare_ionisation_energy_eV": 5.94, "bare_electron_affinity_eV": 0.26}, "fit": "1 cell of Y₂O₃(110) on 2 of LaAlO₃(11-20), with [1-11] along [1-102], in 80.7 Å² and 240 atoms; the film is strained by +1.1% and +0.8% in the plane and −0.7% along its normal", "values": {"valence_offset_eV": 0.24, "conduction_offset_eV": 0.67, "work_of_separation_J_per_m2": 2.32, "shortest_distance_across_A": 1.87, "interface_dipole_eV": -1.26, "alignment": "staggered (type II), with the lower conduction edge in LaAlO₃ and the higher valence edge in Y₂O₃"}, "standard_errors": {}, "definitions": {"valence_offset_eV": "The film's valence edge less the substrate's.", "conduction_offset_eV": "The film's conduction edge less the substrate's.", "work_of_separation_J_per_m2": "The energy to part the interface into two relaxed slabs, with the film still strained.", "shortest_distance_across_A": "The shortest distance between an atom of the substrate and one of the film.", "interface_dipole_eV": "How far joining raises the film's levels against the substrate's, from where a common vacuum level puts them."}, "search": ["the learned potential PET-MAD, with D3's dispersion, relaxed 64 placings of 6 pairs of endings, and has a work of separation of 2.42 J/m² for this one", "LaAlO₃ ends, before relaxing and in one cell of its face, in O₂, La₂Al₂O at 1.4 Å, O at 1.6 Å, O₄ at 2.8 Å (the cut goes through a plane of O₄, and leaves it partly filled, with O₂)", "Y₂O₃ ends, before relaxing and in one cell of its face, in Y₃O₃, YO₃ at 0.4 Å, YO₃ at 1.9 Å, Y₃O₂ at 2.2 Å"], "other_endings": ["in the same DFT with LaAlO₃ ending in O₂, La₂Al₂O at 1.2 Å, O at 1.4 Å, O₄ at 2.6 Å (the cut goes through a plane of O₄, and leaves it partly filled, with O₂), which ranks 0.63 J/m² behind: valence offset −0.21 eV, conduction offset +0.22 eV, dipole −1.81 eV and work of separation 1.54 J/m², with a bare ionisation energy of 7.54 eV for LaAlO₃ and Y–O nearest across (its joined cell's furthest atom, of La, moved 0.67 Å)", "in the same DFT with Y₂O₃ ending in YO₃, Y₃O₂ at 0.4 Å, O at 0.6 Å, Y₃O₃ at 2.1 Å, which ranks 0.67 J/m² behind: valence offset +0.20 eV, conduction offset +0.63 eV, dipole −1.13 eV and work of separation 1.65 J/m², with a bare ionisation energy of 6.11 eV for Y₂O₃ and Y–O nearest across (its joined cell's furthest atom, of La, moved 0.58 Å)"], "bonding": "shortest distance across 1.87 Å (O–Al, the film's atom first); contacts within 1.17 times their covalent radii and 0.7 Å of both atoms' shortest: O–Al 5.0 per nm² at 1.87–2.15 Å, Y–O 14.9 per nm² at 2.26–2.72 Å, O–La 5.0 per nm² at 2.50–2.79 Å", "structure": {"cell_A": [[5.319, 7.558, 0.0], [-5.36, 7.558, 0.0], [0.0, 0.0, 50.4]], "symbols": "O O O La La Al Al O O O O O O La La Al Al O O O O O O La La Al Al O O O O O O La La Al Al O O O O O O La La Al Al O O O O O O La La Al Al O O O O O O La La Al Al O O O O O O La La Al Al O O O O O O La La Al Al O O O O O O La La Al Al O O O O O O La La Al Al O O O O O O La La Al Al O O O O O O La La Al Al O O O O O O La La Al Al O O O O Y O O Y Y O O Y O Y O O O Y Y O O O Y O Y O O Y Y O O Y O Y O O O Y Y O O O Y O Y O O Y Y O O Y O Y O O O Y Y O O O Y O Y O O Y Y O O Y O Y O O O Y Y O O O Y O Y O O Y Y O O Y O Y O O O Y Y O O O Y", "substrate_atoms": 140, "positions_from_the_learned_potential_A": [[-3.7, 7.58, 7.14], [1.63, 3.77, 7.19], [-0.2, 13.24, 7.99], [2.6, 5.68, 8.11], [-2.76, 9.45, 8.13], [-5.19, 7.53, 8.23], [0.12, 11.37, 8.26], [-0.13, 9.44, 8.16], [-1.45, 11.38, 9.34], [1.24, 7.45, 9.66], [3.96, 7.52, 9.42], [1.19, 3.87, 9.73], [-2.71, 9.45, 10.73], [-0.04, 9.44, 10.86], [-0.08, 13.25, 10.88], [-2.69, 11.33, 10.85], [2.64, 7.56, 10.86], [2.71, 5.67, 10.97], [-4.03, 7.65, 12.21], [-1.27, 11.23, 12.1], [1.44, 3.69, 12.32], [-1.36, 7.66, 12.2], [-0.04, 13.23, 13.38], [2.65, 5.67, 13.53], [-2.7, 9.45, 13.53], [5.32, 7.56, 13.53], [-0.03, 11.34, 13.53], [-0.03, 9.45, 13.68], [-1.44, 11.44, 14.79], [1.39, 7.45, 14.79], [4.06, 7.45, 14.95], [1.25, 3.89, 14.95], [-2.7, 9.45, 16.06], [-0.03, 9.45, 16.21], [-0.04, 13.23, 16.21], [2.66, 3.78, 16.21], [2.65, 7.56, 16.21], [2.65, 5.67, 16.36], [-4.1, 7.66, 17.47], [-1.29, 11.23, 17.47], [1.4, 3.67, 17.62], [-1.43, 7.66, 17.62], [-0.04, 13.23, 18.73], [2.65, 5.67, 18.88], [-2.7, 9.45, 18.88], [5.32, 7.56, 18.88], [-0.03, 11.34, 18.88], [-0.03, 9.45, 19.03], [-1.45, 11.42, 20.11], [1.42, 7.5, 20.11], [4.08, 7.46, 20.32], [1.26, 3.84, 20.27], [-2.64, 9.45, 21.5], [-0.01, 9.46, 21.51], [0.01, 13.25, 21.56], [2.66, 3.81, 21.52], [2.64, 7.53, 21.55], [2.6, 5.67, 21.62], [-4.18, 7.65, 22.74], [-1.27, 11.39, 22.75], [1.38, 3.72, 22.92], [-1.52, 7.51, 23.08], [0.12, 13.24, 24.23], [2.68, 5.63, 24.2], [-2.68, 9.53, 24.15], [-5.33, 7.57, 24.26], [0.01, 11.31, 24.12], [-0.15, 1.9, 24.21], [1.42, 7.54, 25.39], [1.27, 3.77, 25.56], [1.64, 7.58, 7.14], [1.61, 11.33, 7.19], [-0.18, 5.68, 7.99], [-2.74, 5.68, 8.11], [2.58, 9.45, 8.13], [0.15, 7.53, 8.23], [0.14, 3.81, 8.26], [-0.11, 1.88, 8.16], [-1.43, 3.82, 9.34], [-4.1, 7.45, 9.66], [-1.38, 7.52, 9.42], [1.17, 11.43, 9.73], [2.63, 9.45, 10.73], [-0.02, 1.88, 10.86], [-0.06, 5.69, 10.88], [-2.67, 3.77, 10.85], [-2.69, 7.56, 10.86], [-2.63, 5.67, 10.97], [1.31, 7.65, 12.21], [-1.25, 3.67, 12.1], [1.42, 11.25, 12.32], [3.98, 7.66, 12.2], [-0.02, 5.67, 13.38], [-2.68, 5.67, 13.53], [2.64, 9.45, 13.53], [-0.02, 7.56, 13.53], [-0.01, 3.78, 13.53], [-0.01, 1.89, 13.68], [-1.42, 3.89, 14.79], [-3.95, 7.45, 14.79], [-1.28, 7.45, 14.95], [1.23, 11.44, 14.95], [2.64, 9.45, 16.06], [-0.01, 1.89, 16.21], [-0.02, 5.67, 16.21], [2.64, 11.34, 16.21], [-2.69, 7.56, 16.21], [-2.68, 5.67, 16.36], [1.24, 7.66, 17.47], [-1.27, 3.67, 17.47], [1.38, 11.23, 17.62], [3.91, 7.66, 17.62], [-0.02, 5.67, 18.73], [-2.68, 5.67, 18.88], [2.64, 9.45, 18.88], [-0.02, 7.56, 18.88], [-0.01, 3.78, 18.88], [-0.01, 1.89, 19.03], [-1.41, 3.86, 20.16], [-3.93, 7.5, 20.11], [-1.26, 7.47, 20.33], [1.24, 11.39, 20.26], [2.71, 9.43, 21.5], [-0.01, 1.9, 21.54], [-0.05, 5.66, 21.56], [-2.68, 3.81, 21.57], [-2.7, 7.53, 21.58], [-2.73, 5.67, 21.6], [1.18, 7.61, 22.72], [-1.31, 3.78, 22.86], [1.35, 11.22, 22.88], [3.85, 7.49, 23.06], [-0.01, 5.66, 24.16], [-2.7, 5.74, 24.54], [2.66, 9.46, 24.2], [0.01, 7.54, 24.16], [-0.04, 3.76, 24.2], [-0.14, 9.4, 24.14], [-3.84, 7.85, 25.36], [1.3, 11.11, 25.5], [-1.01, 1.84, 43.26], [-2.37, 11.77, 43.06], [-0.92, 13.39, 43.19], [-1.64, 5.6, 43.03], [3.05, 7.66, 42.88], [-2.32, 7.63, 42.86], [-3.19, 9.68, 42.98], [1.56, 9.31, 42.68], [-2.3, 3.51, 42.72], [1.65, 5.78, 42.65], [0.39, 1.76, 41.55], [-0.86, 7.87, 41.34], [-1.3, 11.34, 41.27], [-3.72, 7.34, 41.28], [-0.01, 13.29, 41.17], [-0.06, 5.72, 41.26], [1.58, 11.71, 41.04], [4.1, 7.71, 40.98], [-0.84, 3.6, 41.03], [0.35, 9.76, 40.94], [1.58, 5.64, 39.63], [-2.35, 7.89, 39.5], [-3.86, 9.69, 39.55], [1.94, 9.36, 39.37], [-2.34, 3.85, 39.29], [-2.38, 11.41, 39.28], [-1.31, 5.9, 39.23], [-0.89, 13.13, 39.06], [2.97, 7.37, 39.07], [-0.99, 9.59, 38.97], [0.31, 5.49, 37.68], [1.45, 11.65, 37.61], [-3.44, 7.55, 37.6], [-0.97, 3.53, 37.52], [0.66, 1.96, 37.44], [0.65, 9.52, 37.44], [4.36, 7.95, 37.37], [1.92, 3.93, 37.28], [1.47, 7.38, 37.28], [0.29, 13.55, 37.2], [-0.98, 9.43, 35.9], [-2.37, 4.1, 35.82], [-0.88, 5.91, 35.82], [-1.34, 13.14, 35.67], [-2.37, 7.63, 35.58], [2.97, 7.63, 35.58], [1.92, 9.67, 35.5], [-3.86, 9.35, 35.35], [-2.37, 11.15, 35.34], [-3.75, 5.83, 35.27], [0.3, 9.27, 33.96], [4.48, 7.87, 33.89], [-1.3, 3.77, 33.89], [1.59, 7.3, 33.8], [-0.03, 5.73, 33.73], [-0.07, 13.3, 33.72], [1.59, 4.17, 33.65], [-1.3, 7.7, 33.57], [-0.86, 11.16, 33.56], [0.31, 2.21, 33.49], [-3.75, 5.64, 32.18], [2.98, 7.88, 32.1], [1.48, 9.68, 32.1], [-3.42, 9.36, 31.95], [-2.38, 11.4, 31.87], [-2.36, 3.85, 31.87], [4.02, 5.89, 31.78], [-0.88, 5.57, 31.63], [-2.37, 7.38, 31.63], [-0.97, 2.05, 31.55], [0.29, 13.0, 30.26], [1.49, 3.99, 30.15], [1.96, 7.59, 30.1], [-0.97, 11.04, 30.31], [0.64, 9.56, 29.92], [0.65, 1.9, 30.0], [-0.96, 7.89, 29.77], [1.96, 11.47, 29.83], [-3.86, 7.36, 29.83], [0.41, 5.98, 29.84], [-0.9, 1.95, 28.3], [-2.33, 11.49, 28.49], [-0.95, 13.52, 28.52], [-1.02, 5.42, 28.27], [3.03, 7.59, 28.0], [-2.43, 7.37, 28.08], [-3.31, 9.5, 27.96], [1.67, 9.28, 27.85], [-2.5, 3.72, 27.77], [1.78, 5.74, 27.88], [0.33, 1.89, 26.52], [-1.13, 7.5, 26.0], [-1.39, 11.39, 25.36], [-3.36, 5.67, 27.05], [-0.08, 12.89, 26.61], [0.19, 5.62, 26.48], [-0.33, 10.99, 27.82], [4.27, 7.48, 25.9], [-1.28, 3.8, 25.71], [0.07, 9.46, 26.44]], "relaxed_positions_A": [[-3.7, 7.58, 7.14], [1.63, 3.77, 7.19], [-0.2, 13.24, 7.99], [2.6, 5.68, 8.11], [-2.76, 9.45, 8.13], [-5.19, 7.53, 8.23], [0.12, 11.37, 8.26], [-0.13, 9.44, 8.16], [-1.45, 11.38, 9.34], [1.24, 7.45, 9.66], [3.96, 7.52, 9.42], [1.19, 3.87, 9.73], [-2.71, 9.45, 10.73], [-0.04, 9.44, 10.86], [-0.08, 13.25, 10.88], [-2.69, 11.33, 10.85], [2.64, 7.56, 10.86], [2.71, 5.67, 10.97], [-4.03, 7.65, 12.21], [-1.27, 11.23, 12.1], [1.44, 3.69, 12.32], [-1.36, 7.66, 12.2], [-0.04, 13.23, 13.38], [2.65, 5.67, 13.53], [-2.7, 9.45, 13.53], [5.32, 7.56, 13.53], [-0.03, 11.34, 13.53], [-0.03, 9.45, 13.68], [-1.44, 11.44, 14.79], [1.39, 7.45, 14.79], [4.06, 7.45, 14.95], [1.25, 3.89, 14.95], [-2.7, 9.45, 16.06], [-0.03, 9.45, 16.21], [-0.04, 13.23, 16.21], [2.66, 3.78, 16.21], [2.65, 7.56, 16.21], [2.65, 5.67, 16.36], [-4.1, 7.66, 17.47], [-1.29, 11.23, 17.47], [1.4, 3.67, 17.62], [-1.43, 7.66, 17.62], [-0.04, 13.23, 18.73], [2.65, 5.67, 18.88], [-2.7, 9.45, 18.88], [5.32, 7.56, 18.88], [-0.03, 11.34, 18.88], [-0.03, 9.45, 19.03], [-1.45, 11.43, 20.12], [1.43, 7.5, 20.1], [4.09, 7.46, 20.33], [1.25, 3.84, 20.28], [-2.63, 9.45, 21.51], [-0.01, 9.46, 21.52], [0.01, 13.24, 21.57], [2.67, 3.81, 21.53], [2.64, 7.53, 21.56], [2.6, 5.67, 21.64], [-4.19, 7.66, 22.75], [-1.26, 11.39, 22.76], [1.38, 3.71, 22.94], [-1.52, 7.51, 23.1], [0.13, 13.24, 24.25], [2.69, 5.63, 24.22], [-2.67, 9.52, 24.16], [-5.33, 7.57, 24.28], [0.01, 11.31, 24.14], [-0.15, 1.9, 24.23], [1.44, 7.55, 25.39], [1.27, 3.76, 25.58], [1.64, 7.58, 7.14], [1.61, 11.33, 7.19], [-0.18, 5.68, 7.99], [-2.74, 5.68, 8.11], [2.58, 9.45, 8.13], [0.15, 7.53, 8.23], [0.14, 3.81, 8.26], [-0.11, 1.88, 8.16], [-1.43, 3.82, 9.34], [-4.1, 7.45, 9.66], [-1.38, 7.52, 9.42], [1.17, 11.43, 9.73], [2.63, 9.45, 10.73], [-0.02, 1.88, 10.86], [-0.06, 5.69, 10.88], [-2.67, 3.77, 10.85], [-2.69, 7.56, 10.86], [-2.63, 5.67, 10.97], [1.31, 7.65, 12.21], [-1.25, 3.67, 12.1], [1.42, 11.25, 12.32], [3.98, 7.66, 12.2], [-0.02, 5.67, 13.38], [-2.68, 5.67, 13.53], [2.64, 9.45, 13.53], [-0.02, 7.56, 13.53], [-0.01, 3.78, 13.53], [-0.01, 1.89, 13.68], [-1.42, 3.89, 14.79], [-3.95, 7.45, 14.79], [-1.28, 7.45, 14.95], [1.23, 11.44, 14.95], [2.64, 9.45, 16.06], [-0.01, 1.89, 16.21], [-0.02, 5.67, 16.21], [2.64, 11.34, 16.21], [-2.69, 7.56, 16.21], [-2.68, 5.67, 16.36], [1.24, 7.66, 17.47], [-1.27, 3.67, 17.47], [1.38, 11.23, 17.62], [3.91, 7.66, 17.62], [-0.02, 5.67, 18.73], [-2.68, 5.67, 18.88], [2.64, 9.45, 18.88], [-0.02, 7.56, 18.88], [-0.01, 3.78, 18.88], [-0.01, 1.89, 19.03], [-1.41, 3.87, 20.16], [-3.91, 7.5, 20.11], [-1.25, 7.46, 20.34], [1.24, 11.39, 20.28], [2.72, 9.43, 21.5], [-0.01, 1.9, 21.55], [-0.04, 5.65, 21.57], [-2.68, 3.81, 21.58], [-2.7, 7.53, 21.59], [-2.74, 5.67, 21.64], [1.17, 7.62, 22.73], [-1.3, 3.79, 22.87], [1.36, 11.22, 22.91], [3.85, 7.5, 23.08], [0.0, 5.67, 24.18], [-2.69, 5.72, 24.54], [2.66, 9.44, 24.22], [0.01, 7.55, 24.18], [-0.03, 3.76, 24.22], [-0.15, 9.4, 24.17], [-3.83, 7.85, 25.38], [1.3, 11.1, 25.52], [-1.02, 1.84, 43.27], [-2.38, 11.77, 43.07], [-0.93, 13.39, 43.2], [-1.64, 5.6, 43.04], [3.04, 7.66, 42.89], [-2.33, 7.63, 42.87], [-3.2, 9.68, 42.99], [1.56, 9.31, 42.69], [-2.3, 3.51, 42.73], [1.64, 5.78, 42.66], [0.39, 1.76, 41.56], [-0.87, 7.87, 41.35], [-1.3, 11.34, 41.28], [-3.72, 7.34, 41.29], [-0.01, 13.29, 41.18], [-0.06, 5.72, 41.27], [1.58, 11.71, 41.05], [4.09, 7.71, 40.99], [-0.84, 3.6, 41.04], [0.35, 9.76, 40.95], [1.57, 5.64, 39.64], [-2.36, 7.89, 39.51], [-3.86, 9.69, 39.56], [1.93, 9.36, 39.38], [-2.35, 3.85, 39.3], [-2.38, 11.41, 39.29], [-1.32, 5.9, 39.24], [-0.9, 13.13, 39.07], [2.97, 7.37, 39.08], [-0.99, 9.59, 38.98], [0.31, 5.48, 37.69], [1.44, 11.65, 37.62], [-3.44, 7.55, 37.61], [-0.97, 3.53, 37.53], [0.65, 1.96, 37.45], [0.65, 9.52, 37.45], [4.35, 7.95, 37.38], [1.92, 3.93, 37.29], [1.46, 7.38, 37.29], [0.28, 13.54, 37.21], [-0.99, 9.43, 35.91], [-2.37, 4.1, 35.83], [-0.88, 5.9, 35.83], [-1.34, 13.14, 35.68], [-2.37, 7.63, 35.59], [2.97, 7.63, 35.59], [1.91, 9.67, 35.51], [-3.86, 9.35, 35.36], [-2.37, 11.15, 35.35], [-3.76, 5.82, 35.28], [0.29, 9.27, 33.97], [4.47, 7.87, 33.9], [-1.3, 3.76, 33.9], [1.58, 7.3, 33.81], [-0.03, 5.73, 33.74], [-0.07, 13.29, 33.73], [1.59, 4.17, 33.66], [-1.31, 7.7, 33.58], [-0.87, 11.16, 33.57], [0.31, 2.21, 33.5], [-3.75, 5.64, 32.19], [2.97, 7.88, 32.11], [1.48, 9.68, 32.11], [-3.42, 9.36, 31.96], [-2.38, 11.4, 31.88], [-2.36, 3.85, 31.88], [4.02, 5.89, 31.79], [-0.88, 5.57, 31.64], [-2.38, 7.38, 31.64], [-0.97, 2.05, 31.56], [0.28, 12.99, 30.27], [1.49, 3.99, 30.15], [1.96, 7.59, 30.12], [-0.98, 11.04, 30.33], [0.64, 9.56, 29.93], [0.65, 1.9, 30.01], [-0.97, 7.88, 29.78], [1.95, 11.47, 29.84], [-3.87, 7.35, 29.84], [0.41, 5.97, 29.86], [-0.91, 1.95, 28.31], [-2.33, 11.5, 28.5], [-0.96, 13.53, 28.54], [-1.03, 5.41, 28.3], [3.02, 7.6, 28.02], [-2.43, 7.36, 28.1], [-3.3, 9.5, 27.99], [1.66, 9.28, 27.87], [-2.52, 3.71, 27.78], [1.77, 5.74, 27.89], [0.34, 1.9, 26.54], [-1.12, 7.49, 26.01], [-1.39, 11.4, 25.39], [-3.36, 5.67, 27.06], [-0.08, 12.9, 26.63], [0.17, 5.61, 26.51], [-0.3, 11.01, 27.86], [4.26, 7.48, 25.91], [-1.29, 3.81, 25.72], [0.05, 9.47, 26.47]], "largest_force_eV_per_A": 0.054}, "notes_on_the_results": {"warnings": ["LaAlO₃'s bare levels, and so the dipole, are those of its partly filled plane, and may be far from a real surface's. So may the line-up, where the crystals hardly bond.", "The joined cell has rearranged, moving an atom of O in Y₂O₃ by 2.6 Å, and another search could end elsewhere."]}, "run_times": ["structure search with the learned potential PET-MAD and D3 (240 atoms): 1,151 s on 16 vCPUs (AMD EPYC).", "r²SCAN+rVV10 potentials and edges of a bulk crystal in our DFT code, 2 runs (10 to 40 atoms): 9 s each on 16 vCPUs (AMD EPYC, Intel Xeon).", "HSE06 band edges of a bulk crystal in our DFT code (10 atoms): 6 s on 16 vCPUs (AMD EPYC).", "HSE06 band edges of a bulk crystal in our DFT code (40 atoms): 12 s on 60 vCPUs (AMD EPYC).", "r²SCAN+rVV10 relaxation of a slab in our DFT code, 7 runs (100 to 240 atoms): 58 to 887 s each on 16 vCPUs (AMD EPYC, Intel Xeon).", "r²SCAN+rVV10 single point of a slab in our DFT code, 3 runs (240 atoms): 219 to 313 s each on 60 vCPUs (AMD EPYC, Intel Xeon).", "r²SCAN+rVV10 single point of a slab in our DFT code, 4 runs (100 to 140 atoms): 80 to 166 s each on 16 vCPUs (AMD EPYC)."]}